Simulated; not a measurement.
{"formula": "Ca3V2O3S4", "space_group": "P6_3", "property": "Bader charges", "method": {"name": "r²SCAN, with Bader's analysis of the density", "program": "our DFT code", "known_error": "In our tests on over 100 crystals, our DFT code's and VASP's mean charges of an element differed by 0.01 e in the median, and by about 0.3 e at most, in perchlorates, where our DFT code's match a calculation with all the electrons."}, "notes": ["Sites are numbered by element in the order of the structure's list, and are given only where an element's atoms differ by 0.05 e or more.", "A Bader charge is not an oxidation state: in a salt it's usually smaller, and in an alloy it also counts how the atoms share the space.", "Our own script averages the atoms' charges, and gives any maximum of the density on a bond between two like atoms of a non-metal or metalloid to those atoms.", "The remaining notes are on the crystal's structure and ground state.", "r²SCAN can choose the wrong magnetic order, or give one to a crystal that really has none."], "caution": "The crystal's structure or ground state is in some doubt; see the notes after the results.", "values": {"mean_charges_e": {"Ca": 1.59, "V": 1.81, "O": -1.14, "S": -1.24}, "charges_of_unlike_sites_e": {"V1": 1.49, "V2": 2.12, "S1": -1.18, "S2": -1.26}, "mean_basin_volumes_Å3": {"Ca": 13.1, "V": 8.5, "O": 15.4, "S": 27.9}}, "structure": {"cell": {"a": 9.243, "c": 5.791}, "sites": [["Ca", "6c", 0.0582, 0.3765, 0], ["V", "2a", 0, 0, 0.2825], ["V", "2b", "1/3", "2/3", 0.6271], ["O", "6c", 0.1375, 0.5961, 0.7294], ["S", "2b", "1/3", "2/3", 0.2442], ["S", "6c", 0.0331, 0.2273, 0.5329]], "relaxed_in": "r²SCAN", "starting_structure": "a guess, made by putting other elements into another crystal's structure, and relaxing or resizing it with learned potentials"}, "ground_state": {"method": "r²SCAN", "program": "our DFT code", "energy_above_hull_meV_per_atom": 28, "magnetic_order": "ferromagnetic", "kind_of_order_is_decided_in_this_method": false}, "notes_on_the_results": {"notes": ["The remaining notes are on the crystal's structure and ground state.", "The magnetic order is undecided, since the lowest states are too close to rank with confidence.", "A distortion to a lower symmetry shifts atoms by up to 0.01 Å, which is averaged out in the structure that is given.", "Without a U, the gap in r²SCAN of a compound with moments on an open d shell can be several times too narrow."]}, "run_times": {"this_property": ["Our DFT code, r²SCAN single point with Bader charges (24 atoms, 96 k-points, spin-polarised): 98 s on 16 vCPUs (AMD EPYC)."]}}